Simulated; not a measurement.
{"series": "Adsorption of the hydrogen halides on TiN(111), with a full layer of O in the places of the next N, and H on one O in three", "what_changes": "the halogen", "about": "These values are gathered from the members' own records, and the series may have further members that aren't given here. A pair of members is compared in the methods that have both. The methods disagree on it if two put it in opposite orders, each by more than any stated margin, and it's otherwise too close to tell if one is within that margin. Signs are counted likewise. A percentage is null where the mean size is within the margin. Agreement between methods doesn't show that they're right.", "quantities": [{"quantity": "adsorption energy, in eV", "methods_and_checks": ["Plane-wave PAW DFT, with one adsorbate in a periodic slab's cell. A learned potential proposed the poses, r²SCAN+rVV10 relaxed the best, and the other functionals took its lowest structure, which they relaxed again on metals and left as it was elsewhere, so another form may be lower in them. Each value is for the lowest structure found in which the adsorbate stays whole, counted from the clean slab and the free adsorbate, and is negative for binding. A member that reacted in every start, or in effect in its lowest structure, is missing. Reactions weren't searched for and no barrier was calculated, so a member with no remark on a lower product may be only metastable too. Members can also differ in their cell, as each one's coverage shows, and unlike surfaces in their slab's thickness and in how fully they're ended."], "members": [{"member": "HF", "note": "1.1 per nm²; hydrogen-bonded; its class is unchecked against measurements", "r²SCAN+rVV10": -0.68, "rev-vdW-DF2": -0.62, "vdW-DF2": -0.56}, {"member": "HCl", "note": "1.1 per nm²; hydrogen-bonded; its class is unchecked against measurements", "r²SCAN+rVV10": -0.58, "rev-vdW-DF2": -0.53, "vdW-DF2": -0.44}, {"member": "HBr", "note": "1.1 per nm²; hydrogen-bonded; the search also met a lower product of a reaction, at -0.73 eV in r²SCAN+rVV10; its class is unchecked against measurements", "r²SCAN+rVV10": -0.29, "rev-vdW-DF2": -0.26, "vdW-DF2": -0.28}], "agreement": {"margin": 0.05, "all methods": {"on_each_member's_sign": {"agree": 3, "disagree": 0}, "on_each_pair's_order": {"agree": 3, "disagree": 0}}, "rev-vdW-DF2 against r²SCAN+rVV10": {"on_each_member's_sign": {"agree": 3, "disagree": 0}, "on_each_pair's_order": {"agree": 3, "disagree": 0}, "mean_difference": 0.0467, "mean_absolute_difference_as_percent_of_the_mean_size": 9.0, "mean_absolute_difference_in_changes_between_members_as_percent_of_their_mean_size": 7.7}, "vdW-DF2 against r²SCAN+rVV10": {"on_each_member's_sign": {"agree": 3, "disagree": 0}, "on_each_pair's_order": {"agree": 3, "disagree": 0}, "mean_difference": 0.09, "mean_absolute_difference_as_percent_of_the_mean_size": 17.4, "mean_absolute_difference_in_changes_between_members_as_percent_of_their_mean_size": 33.3}}}]}